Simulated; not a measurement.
{"material": "F-43m AlAs(110) on Pm-3m Ca₃PN(110)", "family": "junctions of semiconductors and insulators", "design": {"substrate": "Ca3PN", "film": "AlAs", "fit": 1}, "method": "One abrupt interface between two stoichiometric slabs in vacuum, at 0 K, with the film strained to the substrate. Indices are on the axes of each space group's standard setting. Each crystal was relaxed beforehand in r²SCAN+rVV10 in VASP. The learned potential PET-MAD ranked its faces and endings, and with D3 chose the arrangement, and but for magnetic metals and some other magnets set the film's thinning and inner displacements and each slab's far face, which DFT holds as they are. r²SCAN+rVV10 in our DFT code (PAW, 480 eV, dipole correction) relaxed up to 6 Å on each side of the interface, and the same atoms of each slab alone, for up to three pairs of endings. The values are those of the pair with the highest work of separation less the cost of its two cuts, which is the potential's less what the bare slabs gain in DFT. Band edges are those of the unstrained bulk crystals in HSE06, plus any spin–orbit shift from r²SCAN in VASP, lined up by the atoms' potentials in each slab's middle, and followed to the interface along any field there.", "check_against_measurements": {"summary": "The valence offsets were compared with published measurements on 103 pairs, whatever face was measured, and the conduction offsets on 40, many of them derived from measured gaps. They were 0.91 and 0.93 eV off (root mean square). Half of the valence offsets were within 0.38 eV, but 19 missed by over 1 eV, and the worst by 3.9 eV. Sorted afterwards, those with a face that is said to be made neutral by a partly filled plane, or with a warning of a field, did no better than predicting no change, and those with a gap of over 6 eV were about 1.2 eV off. The work and the dipole are unchecked. About a fifth of the library was added after this comparison: most of its magnets, ordered alloys and semimetals, every crystal of over 24 atoms, and those with Pr, Nd or a noble gas.", "properties": {"valence offset": {"bar": "missed, with a mean error in a change of 0.92 eV, against a bar of 0.35 and 1.76 for predicting no change", "least_change_taken_as_resolved": "0.95 eV"}, "conduction offset": {"bar": "missed, with a mean error in a change of 0.70 eV, against a bar of 0.35 and 1.42 for predicting no change", "least_change_taken_as_resolved": "0.95 eV"}}}, "known_limit": "An outer plane is only partly filled on Ca₃PN(110) (which keeps Ca of a plane of Ca₂). Such a face's bare levels may be far from a real surface's, and so may the line-up where the crystals hardly bond. The comparison with measurements didn't count these among its partly filled polar planes. Our DFT code often warns that a k-mesh, which is shifted off Γ, lacks the crystal's symmetry. For 107 bulk crystals with that warning, the HSE06 gaps were within 0.1 eV of VASP's. Its effect on the slabs is untested.", "warnings": ["Nothing tests whether the two crystals would react, or whether this interface could be grown. Other faces, endings or oxygen contents can give very different values."], "caution": "Some of these results are doubtful; see the notes after them.", "substrate": {"formula": "Ca3PN", "space_group": "Pm-3m", "lattice_lengths_A": [4.697, 4.697, 4.697], "face": "(110)", "cells_in_the_ending": 1, "outer_planes_before_relaxing": "Ca, CaPN at 1.7 Å", "hse06_gap_eV": 1.62, "r2scan_rvv10_gap_without_spin_orbit_coupling_eV": 1.11, "spin_orbit_coupling_included": false, "bare_ionisation_energy_eV": 2.2, "bare_electron_affinity_eV": 0.58}, "film": {"formula": "AlAs", "space_group": "F-43m", "lattice_lengths_A": [5.667, 5.667, 5.667], "face": "(110)", "cells_in_the_ending": 1, "outer_planes_before_relaxing": "AlAs, AlAs at 2.0 Å", "note": "The lattice lengths are the unstrained crystal's, and the bare levels the strained film's.", "hse06_gap_eV": 1.98, "r2scan_rvv10_gap_without_spin_orbit_coupling_eV": 1.76, "spin_orbit_coupling_included": true, "bare_ionisation_energy_eV": 5.83, "bare_electron_affinity_eV": 3.85}, "fit": "4 cells of AlAs(110) on 3 of Ca₃PN(110), with [1-10] along [1-11], in 93.6 Å² and 177 atoms; the film is strained by +1.5% and +1.5% in the plane and −0.8% along its normal", "values": {"valence_offset_eV": -1.49, "conduction_offset_eV": -1.13, "work_of_separation_J_per_m2": 0.9, "shortest_distance_across_A": 1.8, "interface_dipole_eV": 2.14, "alignment": "staggered (type II), with the lower conduction edge in AlAs and the higher valence edge in Ca₃PN"}, "standard_errors": {}, "definitions": {"valence_offset_eV": "The film's valence edge less the substrate's.", "conduction_offset_eV": "The film's conduction edge less the substrate's.", "work_of_separation_J_per_m2": "The energy to part the interface into two relaxed slabs, with the film still strained.", "shortest_distance_across_A": "The shortest distance between an atom of the substrate and one of the film.", "interface_dipole_eV": "How far joining raises the film's levels against the substrate's, from where a common vacuum level puts them."}, "search": ["the learned potential PET-MAD, with D3's dispersion, relaxed 32 placings, and has a work of separation of 0.78 J/m² for this one", "Ca₃PN ends, before relaxing and in one cell of its face, in Ca, CaPN at 1.7 Å", "AlAs ends, before relaxing and in one cell of its face, in AlAs, AlAs at 2.0 Å"], "other_endings": [], "bonding": "shortest distance across 1.80 Å (Al–N, the film's atom first); contacts within 1.17 times their covalent radii and 0.7 Å of both atoms' shortest: Al–N 1.1 per nm² at 1.80 Å, As–Ca 6.4 per nm² at 2.96–3.26 Å, Al–Ca 1.1 per nm² at 3.34 Å", "structure": {"cell_A": [[4.697, 6.643, 0.0], [-9.395, 6.643, 0.0], [0.0, 0.0, 53.76]], "symbols": "Ca Ca P N Ca Ca Ca P N Ca Ca Ca P N Ca Ca Ca P N Ca Ca Ca P N Ca Ca Ca P N Ca Ca Ca P N Ca Ca Ca P N Ca Ca Ca P N Ca Ca Ca P N Ca Ca Ca P N Ca Ca Ca P N Ca Ca Ca P N Ca Ca Ca P N Ca Ca Ca P N Ca Ca Ca P N Ca Ca Ca P N Ca Ca Ca P N Ca Ca Ca P N Ca Ca Ca P N Ca Ca Ca P N Ca Al As Al As Al As Al As Al As Al As Al As Al As Al As Al As Al As Al As Al As Al As Al As Al As Al As Al As Al As Al As Al As Al As Al As Al As Al As Al As Al As Al As Al As Al As Al As Al As Al As Al As Al As Al As", "substrate_atoms": 105, "positions_from_the_learned_potential_A": [[-7.05, 5.43, 6.5], [-4.7, 9.73, 7.54], [-4.7, 6.52, 7.85], [-2.35, 10.11, 7.56], [-2.35, 8.06, 9.03], [-2.35, 11.34, 9.53], [-4.7, 6.69, 10.93], [-4.7, 9.92, 10.99], [-2.35, 6.62, 10.92], [-7.05, 4.98, 12.57], [-2.35, 8.3, 12.57], [-4.7, 9.96, 14.23], [-4.7, 6.64, 14.23], [-2.35, 9.96, 14.23], [-2.35, 8.3, 15.89], [-7.05, 4.98, 15.89], [-4.7, 6.64, 17.56], [-4.7, 9.96, 17.56], [-2.35, 6.64, 17.56], [-7.05, 4.98, 19.22], [-2.35, 8.3, 19.22], [-4.7, 9.96, 20.88], [-4.7, 6.64, 20.88], [-2.35, 9.96, 20.88], [-2.35, 8.3, 22.54], [-7.05, 4.98, 22.54], [-4.7, 6.46, 24.3], [-4.77, 9.94, 23.97], [-2.33, 6.61, 24.17], [-2.77, 11.35, 25.64], [-2.43, 8.04, 26.11], [-4.7, 9.5, 28.12], [-4.71, 6.48, 27.26], [-2.41, 10.03, 27.46], [-7.0, 5.32, 28.69], [2.34, 5.43, 6.5], [-0.0, 3.08, 7.54], [-4.7, 13.17, 7.85], [2.34, 3.47, 7.56], [-7.05, 8.06, 9.03], [2.35, 4.7, 9.53], [-0.0, 0.04, 10.93], [-0.01, 3.27, 10.99], [-7.05, 6.62, 10.92], [2.35, 4.98, 12.57], [-7.05, 8.3, 12.57], [0.0, 3.32, 14.23], [0.0, 0.0, 14.23], [2.35, 3.32, 14.23], [-7.05, 8.3, 15.89], [2.35, 4.98, 15.89], [0.0, 0.0, 17.56], [0.0, 3.32, 17.56], [-7.05, 6.64, 17.56], [2.35, 4.98, 19.22], [-7.05, 8.3, 19.22], [0.0, 3.32, 20.88], [0.0, 0.0, 20.88], [2.35, 3.32, 20.88], [-7.05, 8.3, 22.54], [2.35, 4.98, 22.54], [-0.02, 0.14, 24.16], [0.06, 3.26, 23.93], [-7.07, 6.61, 24.2], [2.32, 4.7, 25.7], [-7.0, 8.08, 26.13], [0.02, 2.9, 28.11], [-4.68, 13.23, 27.3], [2.36, 3.44, 27.71], [2.34, 5.52, 28.73], [-2.35, 5.43, 6.5], [-0.0, 9.73, 7.54], [-0.01, 6.52, 7.85], [-2.35, 3.47, 7.56], [2.35, 8.06, 9.03], [-2.35, 4.7, 9.53], [-0.0, 6.69, 10.93], [-0.01, 9.92, 10.99], [2.35, 6.62, 10.92], [-2.35, 4.98, 12.57], [-2.35, 1.66, 12.57], [0.0, 9.96, 14.23], [0.0, 6.64, 14.23], [-2.35, 3.32, 14.23], [-2.35, 1.66, 15.89], [-2.35, 4.98, 15.89], [0.0, 6.64, 17.56], [-4.7, 3.32, 17.56], [2.35, 6.64, 17.56], [-2.35, 4.98, 19.22], [-2.35, 1.66, 19.22], [-4.7, 3.32, 20.88], [0.0, 6.64, 20.88], [-2.35, 3.32, 20.88], [-2.35, 1.66, 22.54], [-2.35, 4.98, 22.54], [0.03, 6.83, 24.18], [0.0, 9.95, 24.02], [2.36, 6.63, 24.19], [-1.91, 4.68, 25.58], [2.41, 8.05, 26.15], [-0.01, 9.91, 27.22], [0.02, 6.52, 27.14], [-2.28, 3.43, 27.45], [-2.34, 5.4, 28.56], [-1.22, 6.33, 46.59], [-3.81, 10.65, 47.26], [-2.75, 9.91, 45.17], [-2.77, 7.43, 45.07], [-1.55, 6.57, 43.08], [-3.9, 10.73, 43.11], [-2.74, 9.9, 41.11], [-2.75, 7.42, 41.11], [-1.56, 6.58, 39.12], [-3.93, 10.74, 39.12], [-2.74, 9.9, 37.13], [-2.75, 7.42, 37.13], [-1.58, 6.58, 35.19], [-3.9, 10.73, 35.1], [-2.76, 9.89, 33.08], [-2.79, 7.42, 33.16], [-1.14, 6.37, 31.77], [-3.95, 10.71, 31.02], [-5.92, 9.65, 46.59], [0.89, 7.33, 47.26], [1.95, 6.59, 45.17], [1.93, 4.11, 45.07], [-6.25, 9.89, 43.08], [0.79, 7.4, 43.11], [1.96, 6.58, 41.11], [1.94, 4.1, 41.11], [-6.26, 9.9, 39.12], [0.77, 7.42, 39.12], [1.96, 6.58, 37.13], [1.94, 4.1, 37.13], [-6.23, 9.89, 35.2], [0.75, 7.41, 35.13], [1.93, 6.61, 33.15], [1.92, 4.12, 33.21], [-6.07, 9.64, 31.63], [0.93, 7.33, 30.98], [-3.57, 3.01, 46.59], [-6.16, 7.33, 47.26], [-5.1, 6.59, 45.17], [-5.11, 4.11, 45.07], [-3.9, 3.25, 43.08], [-6.25, 7.4, 43.11], [-5.09, 6.58, 41.11], [-5.1, 4.1, 41.11], [-3.91, 3.25, 39.12], [-6.28, 7.42, 39.12], [-5.09, 6.58, 37.13], [-5.1, 4.1, 37.13], [-3.93, 3.25, 35.18], [-6.25, 7.41, 35.11], [-5.12, 6.56, 33.1], [-5.11, 4.07, 33.11], [-3.54, 3.02, 31.61], [-6.23, 7.3, 31.01], [-8.26, 6.33, 46.59], [-1.46, 4.01, 47.26], [-0.4, 3.26, 45.17], [-0.42, 0.78, 45.07], [-8.6, 6.57, 43.08], [-1.56, 4.08, 43.11], [-0.39, 3.25, 41.11], [-0.4, 0.77, 41.11], [-8.61, 6.58, 39.12], [-1.58, 4.1, 39.12], [-0.39, 3.25, 37.13], [-0.4, 0.77, 37.13], [-8.59, 6.57, 35.21], [-1.61, 4.11, 35.14], [-0.38, 3.28, 33.2], [-0.47, 0.82, 33.26], [-8.39, 6.41, 31.71], [-1.36, 4.03, 31.05]], "relaxed_positions_A": [[-7.05, 5.43, 6.5], [-4.7, 9.73, 7.54], [-4.7, 6.52, 7.85], [-2.35, 10.11, 7.56], [-2.35, 8.06, 9.03], [-2.35, 11.34, 9.53], [-4.7, 6.69, 10.93], [-4.7, 9.92, 10.99], [-2.35, 6.62, 10.92], [-7.05, 4.98, 12.57], [-2.35, 8.3, 12.57], [-4.7, 9.96, 14.23], [-4.7, 6.64, 14.23], [-2.35, 9.96, 14.23], [-2.35, 8.3, 15.89], [-7.05, 4.98, 15.89], [-4.7, 6.64, 17.56], [-4.7, 9.96, 17.56], [-2.35, 6.64, 17.56], [-7.05, 4.98, 19.22], [-2.35, 8.3, 19.22], [-4.7, 9.96, 20.88], [-4.7, 6.64, 20.88], [-2.35, 9.96, 20.88], [-2.35, 8.3, 22.54], [-7.05, 4.98, 22.54], [-4.67, 6.41, 24.31], [-4.83, 9.93, 24.14], [-2.31, 6.6, 24.2], [-2.76, 11.35, 25.7], [-2.41, 8.08, 26.07], [-4.48, 9.45, 28.28], [-4.69, 6.56, 27.29], [-2.36, 10.04, 27.53], [-6.97, 5.38, 28.76], [2.34, 5.43, 6.5], [-0.0, 3.08, 7.54], [-4.7, 13.17, 7.85], [2.34, 3.47, 7.56], [-7.05, 8.06, 9.03], [2.35, 4.7, 9.53], [-0.0, 0.04, 10.93], [-0.01, 3.27, 10.99], [-7.05, 6.62, 10.92], [2.35, 4.98, 12.57], [-7.05, 8.3, 12.57], [0.0, 3.32, 14.23], [0.0, 0.0, 14.23], [2.35, 3.32, 14.23], [-7.05, 8.3, 15.89], [2.35, 4.98, 15.89], [0.0, 0.0, 17.56], [0.0, 3.32, 17.56], [-7.05, 6.64, 17.56], [2.35, 4.98, 19.22], [-7.05, 8.3, 19.22], [0.0, 3.32, 20.88], [0.0, 0.0, 20.88], [2.35, 3.32, 20.88], [-7.05, 8.3, 22.54], [2.35, 4.98, 22.54], [-0.01, 0.11, 24.11], [0.12, 3.21, 24.07], [-7.06, 6.58, 24.24], [2.31, 4.9, 25.7], [-6.98, 8.03, 25.95], [-0.02, 3.02, 28.37], [-4.65, 13.31, 27.38], [2.33, 3.62, 29.0], [2.36, 5.91, 28.95], [-2.35, 5.43, 6.5], [-0.0, 9.73, 7.54], [-0.01, 6.52, 7.85], [-2.35, 3.47, 7.56], [2.35, 8.06, 9.03], [-2.35, 4.7, 9.53], [-0.0, 6.69, 10.93], [-0.01, 9.92, 10.99], [2.35, 6.62, 10.92], [-2.35, 4.98, 12.57], [-2.35, 1.66, 12.57], [0.0, 9.96, 14.23], [0.0, 6.64, 14.23], [-2.35, 3.32, 14.23], [-2.35, 1.66, 15.89], [-2.35, 4.98, 15.89], [0.0, 6.64, 17.56], [-4.7, 3.32, 17.56], [2.35, 6.64, 17.56], [-2.35, 4.98, 19.22], [-2.35, 1.66, 19.22], [-4.7, 3.32, 20.88], [0.0, 6.64, 20.88], [-2.35, 3.32, 20.88], [-2.35, 1.66, 22.54], [-2.35, 4.98, 22.54], [0.04, 6.87, 24.17], [0.02, 9.93, 24.1], [2.38, 6.62, 24.23], [-1.85, 4.72, 25.63], [2.51, 8.17, 26.12], [0.03, 9.93, 27.28], [0.11, 6.48, 27.15], [-2.26, 3.49, 27.54], [-2.34, 5.5, 28.57], [-1.34, 6.39, 46.51], [-3.92, 10.71, 47.19], [-2.87, 9.96, 45.1], [-2.88, 7.48, 45.0], [-1.67, 6.63, 43.01], [-4.02, 10.78, 43.04], [-2.86, 9.95, 41.04], [-2.87, 7.47, 41.04], [-1.68, 6.63, 39.05], [-4.04, 10.8, 39.05], [-2.86, 9.95, 37.06], [-2.87, 7.47, 37.06], [-1.69, 6.63, 35.1], [-4.02, 10.79, 35.06], [-2.92, 9.99, 32.99], [-2.92, 7.5, 33.12], [-1.26, 6.42, 31.77], [-4.12, 10.75, 31.01], [-6.03, 9.71, 46.51], [0.77, 7.39, 47.19], [1.83, 6.64, 45.1], [1.81, 4.16, 45.0], [-6.37, 9.95, 43.01], [0.68, 7.46, 43.04], [1.84, 6.63, 41.04], [1.83, 4.15, 41.04], [-6.38, 9.95, 39.05], [0.65, 7.47, 39.05], [1.84, 6.63, 37.06], [1.83, 4.15, 37.06], [-6.38, 9.97, 35.02], [0.66, 7.45, 35.08], [1.84, 6.59, 33.08], [1.9, 4.11, 32.94], [-6.58, 9.83, 30.68], [0.77, 7.45, 31.0], [-3.68, 3.07, 46.51], [-6.27, 7.39, 47.19], [-5.22, 6.64, 45.1], [-5.23, 4.16, 45.0], [-4.02, 3.3, 43.01], [-6.37, 7.46, 43.04], [-5.21, 6.63, 41.04], [-5.22, 4.15, 41.04], [-4.03, 3.31, 39.05], [-6.39, 7.47, 39.05], [-5.21, 6.63, 37.06], [-5.22, 4.15, 37.06], [-4.04, 3.29, 35.09], [-6.38, 7.48, 35.08], [-5.27, 6.65, 33.03], [-5.25, 4.16, 33.09], [-3.69, 3.14, 31.57], [-6.34, 7.37, 30.98], [-8.38, 6.39, 46.51], [-1.58, 4.07, 47.19], [-0.52, 3.32, 45.1], [-0.53, 0.84, 45.0], [-8.72, 6.63, 43.01], [-1.67, 4.14, 43.04], [-0.51, 3.31, 41.04], [-0.52, 0.83, 41.04], [-8.73, 6.63, 39.05], [-1.7, 4.15, 39.05], [-0.51, 3.31, 37.06], [-0.52, 0.83, 37.06], [-8.71, 6.63, 35.09], [-1.7, 4.15, 35.08], [-0.42, 3.35, 33.14], [-0.56, 0.87, 33.13], [-8.47, 6.43, 31.55], [-1.51, 4.11, 31.05]], "largest_force_eV_per_A": 0.049}, "notes_on_the_results": {"warnings": ["The joined cell has rearranged, moving an atom of N in Ca₃PN by 1.5 Å, and another search could end elsewhere."]}, "run_times": ["structure search with the learned potential PET-MAD and D3 (177 atoms): 298 s on 16 vCPUs (AMD EPYC).", "r²SCAN+rVV10 potentials and edges of a bulk crystal in our DFT code, 2 runs (2 to 5 atoms): 4 s each on 16 vCPUs (AMD EPYC).", "HSE06 band edges of a bulk crystal in our DFT code, 2 runs (2 to 5 atoms): 6 to 7 s each on 16 vCPUs (AMD EPYC).", "r²SCAN+rVV10 relaxation of a slab in our DFT code, 3 runs (72 to 177 atoms): 64 to 984 s each on 16 vCPUs (AMD EPYC, Intel Xeon).", "r²SCAN+rVV10 single point of a slab in our DFT code, 3 runs (72 to 177 atoms): 34 to 644 s each on 16 vCPUs (AMD EPYC, Intel Xeon)."]}